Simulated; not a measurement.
{"series": "Reactions with GeH4 in the gas: exchange of ligands, by its Ge–H, at a precursor's N(CH3)2", "what_changes": "the precursor, which may be a fragment of one or the product of its earlier exchanges, and may never have been made", "about": "These values are gathered from the members' own records, and the series may have further members that aren't given here. A pair of members is compared in the methods that have both. The methods disagree on it if two put it in opposite orders, each by more than any stated margin, and it's otherwise too close to tell if one is within that margin. Signs are counted likewise. A percentage is null where the mean size is within the margin. Agreement between methods doesn't show that they're right.", "quantities": [{"quantity": "the reaction's enthalpy at 298 K, in kJ/mol", "methods_and_checks": ["Single points in def2-TZVPD in PySCF, on ωB97X-D3(BJ) structures (or in a few cases ωB97X-V's) that the learned potential OrbMol-v2 proposed, with harmonic thermal terms. Each is one reaction of free molecules in the gas, which was listed by rule, and the pair may react faster in another way. Against measurements on small molecules, ωB97M-V missed three of our five marks. Its reaction enthalpies are off by 7 kJ/mol on average (8%) in 27 cases with no transition metal, which passed, and by 20 (24%) in 14 with one, which missed. Its 16 rates of abstraction are off threefold on average, which passed. Its 12 other rates are off twentyfold, and their changes between like cases by 106%, which missed. The worst are its only two of transition metals: Ti(NMe2)4 with NH3 is ten million times too slow, for no known reason, and Fe(CO)4 with H2, which changes spin, 20,000 times too fast. Its 20 activation energies are off by 7 kJ/mol (42%), which missed. In that order CCSD(T), which lacks that Ti case, is off by 6%, 16%, elevenfold, eightfold and 21%. Four more cases have no calculated rate. Nearly all the rates are of silanes and germanes, and none is of Mo, W, Ru, Rh or Ir, nor of an exchange between centres, a silylation, an addition to an oxo or a transfer of O."], "members": [{"member": "Si(CH3)3(N(CH3)2) + GeH4 → SiH(CH3)3 + GeH3N(CH3)2", "ωB97M-V": 60.0, "PW6B95-D3(BJ)": 57.2, "PBE0-D3(BJ)": 57.2, "r²SCAN-D4": 58.2}, {"member": "SiH(N(CH3)2)3 + GeH4 → SiH2(N(CH3)2)2 + GeH3N(CH3)2", "ωB97M-V": 76.2, "PW6B95-D3(BJ)": 72.3, "PBE0-D3(BJ)": 72.7, "r²SCAN-D4": 74.2}], "agreement": {"margin": 4.0, "all methods": {"on_each_member's_sign": {"agree": 2, "disagree": 0}, "on_each_pair's_order": {"agree": 1, "disagree": 0}}, "PW6B95-D3(BJ) against ωB97M-V": {"on_each_member's_sign": {"agree": 2, "disagree": 0}, "on_each_pair's_order": {"agree": 1, "disagree": 0}, "mean_difference": -3.35, "mean_absolute_difference_as_percent_of_the_mean_size": 4.9, "mean_absolute_difference_in_changes_between_members_as_percent_of_their_mean_size": 6.8}, "PBE0-D3(BJ) against ωB97M-V": {"on_each_member's_sign": {"agree": 2, "disagree": 0}, "on_each_pair's_order": {"agree": 1, "disagree": 0}, "mean_difference": -3.15, "mean_absolute_difference_as_percent_of_the_mean_size": 4.6, "mean_absolute_difference_in_changes_between_members_as_percent_of_their_mean_size": 4.3}, "r²SCAN-D4 against ωB97M-V": {"on_each_member's_sign": {"agree": 2, "disagree": 0}, "on_each_pair's_order": {"agree": 1, "disagree": 0}, "mean_difference": -1.9, "mean_absolute_difference_as_percent_of_the_mean_size": 2.8, "mean_absolute_difference_in_changes_between_members_as_percent_of_their_mean_size": 1.2}}}, {"quantity": "the enthalpy of the fastest path's highest saddle over the free reactants at 298 K, in kJ/mol", "methods_and_checks": ["Single points in def2-TZVPD in PySCF, on ωB97X-D3(BJ) structures (or in a few cases ωB97X-V's) that the learned potential OrbMol-v2 proposed, with harmonic thermal terms. Each is one reaction of free molecules in the gas, which was listed by rule, and the pair may react faster in another way. Against measurements on small molecules, ωB97M-V missed three of our five marks. Its reaction enthalpies are off by 7 kJ/mol on average (8%) in 27 cases with no transition metal, which passed, and by 20 (24%) in 14 with one, which missed. Its 16 rates of abstraction are off threefold on average, which passed. Its 12 other rates are off twentyfold, and their changes between like cases by 106%, which missed. The worst are its only two of transition metals: Ti(NMe2)4 with NH3 is ten million times too slow, for no known reason, and Fe(CO)4 with H2, which changes spin, 20,000 times too fast. Its 20 activation energies are off by 7 kJ/mol (42%), which missed. In that order CCSD(T), which lacks that Ti case, is off by 6%, 16%, elevenfold, eightfold and 21%. Four more cases have no calculated rate. Nearly all the rates are of silanes and germanes, and none is of Mo, W, Ru, Rh or Ir, nor of an exchange between centres, a silylation, an addition to an oxo or a transfer of O."], "members": [{"member": "Si(CH3)3(N(CH3)2) + GeH4 → SiH(CH3)3 + GeH3N(CH3)2", "ωB97M-V": 164.9, "PW6B95-D3(BJ)": 159.7, "PBE0-D3(BJ)": 156.0, "r²SCAN-D4": 158.3}, {"member": "SiH(N(CH3)2)3 + GeH4 → SiH2(N(CH3)2)2 + GeH3N(CH3)2", "ωB97M-V": 136.1, "PW6B95-D3(BJ)": 128.2, "PBE0-D3(BJ)": 123.4, "r²SCAN-D4": 127.8}], "agreement": {"margin": 4.0, "all methods": {"on_each_member's_sign": {"agree": 2, "disagree": 0}, "on_each_pair's_order": {"agree": 1, "disagree": 0}}, "PW6B95-D3(BJ) against ωB97M-V": {"on_each_member's_sign": {"agree": 2, "disagree": 0}, "on_each_pair's_order": {"agree": 1, "disagree": 0}, "mean_difference": -6.55, "mean_absolute_difference_as_percent_of_the_mean_size": 4.4, "mean_absolute_difference_in_changes_between_members_as_percent_of_their_mean_size": 9.4}, "PBE0-D3(BJ) against ωB97M-V": {"on_each_member's_sign": {"agree": 2, "disagree": 0}, "on_each_pair's_order": {"agree": 1, "disagree": 0}, "mean_difference": -10.8, "mean_absolute_difference_as_percent_of_the_mean_size": 7.2, "mean_absolute_difference_in_changes_between_members_as_percent_of_their_mean_size": 13.2}, "r²SCAN-D4 against ωB97M-V": {"on_each_member's_sign": {"agree": 2, "disagree": 0}, "on_each_pair's_order": {"agree": 1, "disagree": 0}, "mean_difference": -7.45, "mean_absolute_difference_as_percent_of_the_mean_size": 5.0, "mean_absolute_difference_in_changes_between_members_as_percent_of_their_mean_size": 5.9}}}]}